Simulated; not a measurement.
{"formula": "Ba2BiCmO6", "space_group": "P2_1/c", "property": "magnetic ordering temperature, exchange couplings and magnons", "method": {"name": "r²SCAN fit to collinear orders' energies, with a classical Monte Carlo", "program": "The DFT code and UppASD 6.0.2", "known_error": "Our tests had too few crystals with such spins to give its error."}, "notes": ["These values belong to the calculated collinear order, which may well not be the real one, and another order would have others.", "The couplings are from the energies of collinear orders, with the relaxed crystal held. 17 runs were made, in cells of up to 40 atoms. The k-meshes have 16 to 36 points.", "The Curie–Weiss temperature is much rougher than an ordering temperature, and can have the wrong sign where couplings compete.", "With the same couplings, quantum spins S would have mean-field and Curie–Weiss temperatures (S + 1)/S times as large as these classical ones.", "The remaining notes are on the crystal's structure and ground state.", "Nearly all the compounds of Cm from which the hull is built are copies of like elements' compounds, so a missing competing phase is likelier than usual.", "The ground state's band edges weren't searched for again with spin–orbit coupling, so its gap with that may be too wide. The ground state's two gaps alone don't show whether spin–orbit coupling has inverted the bands.", "With spin–orbit coupling a gap in r²SCAN is usually too narrow, unless the bands are inverted, so it needn't be nearer the real one than the gap without.", "r²SCAN can choose the wrong magnetic order, or give one to a crystal that really has none."], "caution": "Some of these results are doubtful; see the notes after them.", "values": {"neel_temperature_K": null}, "structure": {"cell": {"a": 6.189, "b": 6.148, "c": 10.637, "beta": 125.28}, "sites": [["Ba", "4e", 0.2435, 0.0096, 0.7488], ["Bi", "2a", 0, 0, 0], ["Cm", "2d", 0.5, 0, 0.5], ["O", "4e", 0.1895, 0.2453, 0.464], ["O", "4e", 0.2155, 0.7285, 0.4641], ["O", "4e", 0.3058, 0.006, 0.2392]], "relaxed_in": "r²SCAN", "starting_structure": "a guess, made by putting other elements into another crystal's structure, with its cell estimated from like compounds, by learned potentials and a fit to DFT's volumes"}, "ground_state": {"method": "r²SCAN", "program": "dft", "energy_above_hull_meV_per_atom": 0, "magnetic_order": "antiferromagnetic"}, "notes_on_the_results": {"notes": ["Because of the f moments of Cm, none of the figures below is given as a value.", "They are fitted to E = −Σ J e·e over pairs of unit vectors, so a positive J favours parallel spins. There are 6 couplings, out to 8.7 Å, which take in those of longer bonds. The fit has no separate term for one bond within that reach, at 8.72 Å, so its coupling is either missing or taken in by others. The fit misses the energies by 0.29 meV per spin, where those energies span 15 meV per spin. So large a misfit could hide weak couplings that matter, so the results are rough. The spins are Cm 7.0 μB, by the orders' net moments. Spin–orbit coupling is left out, and the functional describes the f moments of Cm badly, so what follows may be far from the truth. One of the orders lies 0.96 meV per spin below the calculated order.", "The chief couplings in meV, each with the first atom's number of such neighbours and how their spins lie: Cm–Cm −2.08 (2 at 6.14 Å, opposed), −1.58 (4 at 6.14 Å, half opposed), −1.52 (4 at 6.17 Å, half opposed), −1.73 (2 at 6.19 Å, opposed), −0.37 (2 at 8.68 Å, parallel), −0.59 (2 at 8.72 Å, parallel).", "All of one atom's couplings add up to: Cm +5.71 meV. In such a sum each counts as positive where it favours this order. In the model, parallel spins lie 14 meV per spin above this order, with the structure held.", "Cooled in UppASD, the model ends in another collinear order, 0.73 meV per spin below this order. That gain is 20.4% of the cooled state's energy. In that state the Cm–Cm pairs at 6.14 Å that are opposed in this order have a mean cosine of −0.50, and the Cm–Cm pairs at 6.14 Å that are parallel in this order have a mean cosine of 0.00.", "In a classical Monte Carlo (UppASD) the cooled state orders at 14 K, against 28 K in mean field. That state isn't the collinear order that was calculated. In one direction its order has next to no stiffness, since its layers or chains are hardly coupled or since couplings cancel, and a lone layer or chain of such spins never quite orders. So the Monte Carlo's figure is only an estimate: the temperature at which the order spreads across the finite sample that was simulated, or across one of its layers. Whether and where the real crystal orders would depend on its anisotropy and on quantum fluctuations, which are left out. The Curie–Weiss temperature is −85 K for these classical spins.", "The remaining notes are on the crystal's structure and ground state.", "At its size, the gap in r²SCAN is typically 20 to 40% too narrow, by our tests, and can be under half the real one."]}, "run_times": {"this_property": ["r²SCAN single point, 16 runs (spin-polarised): from 31 s to 1.7 min (both of those: 40 atoms, 16 k-points) on 16 vCPUs, summing to 16 min.", "r²SCAN single point (20 atoms, 36 k-points, spin-polarised): 92 s on 4 vCPUs (Intel Xeon).", "UppASD, classical Heisenberg Monte Carlo temperature scan with the model's ground state (4 spins and 32 couplings per cell, supercells of some thousands of spins): 83 s on 16 vCPUs (AMD EPYC).", "Together these used 4.7 vCPU-hours."]}}